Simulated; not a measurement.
{"property": "nucleation of a metal on a surface: a small cluster", "metal": "Rh", "atoms": 3, "substrate": "Ru(0001), with a full layer of H in fcc hollows", "series": ["Rh clusters on Ru(0001), with a full layer of H in fcc hollows, by the number of atoms", "Clusters of 3 atoms on Ru(0001), with a full layer of H in fcc hollows, by the metal", "Clusters of 3 Rh atoms, by the substrate"], "slab": "The slab was cut from the bulk crystal, with 4 atomic layers. The lowest 2 are held at the bulk's places. Its cell has 80 atoms.", "method": "Plane-wave PAW DFT, with a dipole correction, a 3×3 k-mesh and 0.15 eV of Gaussian smearing, from which the energies are extrapolated to none. r²SCAN+rVV10 (cutoff 510 eV) chose the structures. RPBE (510 eV) and PBEsol (510 eV) relaxed those again wherever they give a value, with no wider search. All are on r²SCAN+rVV10's lattice. In the DFT code each final energy had a search for lower electronic states with collinear spins, which doesn't try every magnetic order. There is no spin–orbit, zero-point or thermal term, and no vibrations were calculated. The free atom is in each method's lowest state, which needn't be the real atom's.", "search": "The learned potentials PET-MAD-S v1.6.0 and PET-OMat-S v1.0.0 (with D3) and a third one relaxed 530 random, grown and altered starts, and any that split or came within 4.3 Å of its periodic image was dropped. r²SCAN+rVV10 at 450 eV on a 2×2 k-mesh shifted off Γ began to relax 9 of their low structures, and went on with 4, of which 2 had the full settings. A potential also chose some of the relaxations' steps, but every structure here ends on DFT's own forces (at most 0.06 eV/Å, or 0.08 in the other relaxed methods).", "definitions": "On the learned potentials most of this metal's clusters break bonds of this surface, so flat and heaped ones aren't compared. The energies are of the lowest structure that was met by relaxing clusters onto the surface, and include any reaction, so the binding against free atoms is only a lower bound. A positive binding is a gain.", "known_errors": "This method missed our own marks against measurements. In r²SCAN+rVV10, dimers' binding on metals had a median error of 47% (0.09 eV; always guessing the measured median gives 34%), too strong in 6 of 14, with the right sign in 10 of 11 changes over 0.1 eV. Lone atoms' binding, nearly all on metals, had a median error of 26% (0.53 eV; always guessing the measured median gives 15%), too strong in 21 of 26, with the right sign in 48 of 62 changes over 0.1 eV. Whether the flat cluster of six is the lower gave the observed wetting in 50 of 59 pairs, and wrongly said 'wets' in 9 and 'does not wet' in 0, while guessing that metals alone are wetted gets 50. No nitride, silica or passivated face was among these. A search of twice the effort from another seed, on 5 random pairs of this sort, ended over 0.1 eV lower for 3 of 10 structures and as much higher for 1 (by at most 0.6 eV, or 4% of that one's binding against free atoms).", "doubts": ["Some of these results are doubtful; see the notes after them."], "energies_eV": {"binding per atom, against lone adatoms": {"r²SCAN+rVV10": 0.76, "RPBE": 0.62, "PBEsol": 0.75}, "energy per atom over the bulk metal": {"r²SCAN+rVV10": 1.03, "RPBE": 0.83, "PBEsol": 1.05}, "binding per atom, against free atoms": {"r²SCAN+rVV10": 4.76, "RPBE": 4.16, "PBEsol": 5.62}}, "agreement_on_the_sign": {"binding per atom, against lone adatoms": "all 3 methods agree"}, "structures_in_r²SCAN+rVV10": {"surface_cell_ang": [[10.79, 0.0], [-5.39, 9.34]], "lowest": {"shape": "planar", "distances_between_neighbours_ang": [2.64, 2.67, 2.69], "each_atom's_nearest_in_the_slab_ang": ["H 1.74, H 1.74, H 1.76, H 1.80, Ru 2.61, Ru 2.63, Ru 2.70", "H 1.75, H 1.77, H 1.83, Ru 2.57, Ru 2.60, Ru 2.64", "H 1.76, H 1.78, Ru 2.53, Ru 2.57, Ru 2.66"], "heights_over_the_clean_slab's_highest_atom_but_H_ang": [2.1, 2.06, 2.04], "slab_bonds_parted": {"H–Ru": 6}, "largest_move_of_a_slab_atom_but_H_ang": 0.05, "bader_charge_e": 0.29, "atoms'_Hirshfeld_moments_muB": [0.0, 0.0, 0.0], "moment_of_the_cell_muB": 0.0, "work_function_eV": 4.86, "binding_within_the_cluster_lifted_off_and_frozen_eV": 4.92, "binding_of_that_frozen_cluster_to_the_slab_eV": 9.35, "distance_to_its_periodic_image_ang": 8.1, "atoms_from_its_middle_ang": ["Rh 0.02 1.54 0.04", "Rh -1.35 -0.78 -0.01", "Rh 1.33 -0.76 -0.03"], "nearest_slab_atoms_ang": ["H -1.01 0.57 1.05", "H 1.17 0.66 1.01", "H 1.24 2.56 -0.71", "H -1.63 -2.37 -0.74", "H 1.38 -2.37 -0.77", "H -1.34 2.40 -0.78", "H -2.90 -0.18 -0.79", "Ru 1.30 0.71 -2.09", "Ru 2.61 -1.60 -2.09", "Ru -1.44 0.74 -2.08", "Ru -0.08 -1.63 -2.11", "Ru -0.09 3.09 -2.08", "Ru -2.78 -1.61 -2.06", "H 3.95 -2.36 -1.03", "H -0.09 4.67 -1.04", "H -4.15 -2.39 -1.05"]}}, "lone_adatom": {"binding_against_the_free_atom_eV": {"r²SCAN+rVV10": 4.0, "RPBE": 3.54, "PBEsol": 4.87}, "in_r²SCAN+rVV10": {"each_atom's_nearest_in_the_slab_ang": ["H 1.75, H 1.76, H 1.76, Ru 2.66, Ru 2.66, Ru 2.66"], "heights_over_the_clean_slab's_highest_atom_but_H_ang": [2.14], "largest_move_of_a_slab_atom_but_H_ang": 0.04, "bader_charge_e": 0.05, "atoms'_Hirshfeld_moments_muB": [0.0], "moment_of_the_cell_muB": 0.0, "work_function_eV": 4.47}}, "free_atom's_unpaired_electrons": {"r²SCAN+rVV10": 3.0, "RPBE": 3.0, "PBEsol": 3.0}, "bulk_metal_cohesive_energy_eV": {"r²SCAN+rVV10": 5.79, "RPBE": 4.99, "PBEsol": 6.67}, "clean_slab_in_r²SCAN+rVV10": {"work_function_eV": 5.06}, "other_runs": "Those of the lone adatom, the clean slab and the other references are in this pair's record of two atoms, and each smaller cluster's in its own.", "notes_on_the_results": {"doubts": ["On the learned potentials, bonds of the slab parted under 100% of the clusters of four that were let down on it. Such structures are many, so a lower one may well have been missed, for the lone adatom too."]}, "run_times": ["relaxations with a learned potential, and not DFT, 2 runs (83 atoms): 13 to 23 s each on one shared H100.", "search for a cluster's structures on the learned potential PET-MAD-S v1.6.0 (83 atoms): 1,430 s on 8 vCPUs (AMD EPYC).", "search for a cluster's structures on the learned potential PET-OMat-S v1.0.0 (83 atoms): 580 s on 8 vCPUs (AMD EPYC).", "r²SCAN+rVV10 points of a first look at a cluster, in the DFT code, 4 runs (83 atoms): 499 to 528 s each on 8 vCPUs (Intel Xeon).", "r²SCAN+rVV10 points of a first look at a cluster (first steps chosen on PET-MAD-S v1.6.0, corrected to them), in the DFT code, 4 runs (83 atoms): 329 to 799 s each on 8 vCPUs (AMD EPYC, Intel Xeon).", "r²SCAN+rVV10 points of a first look at a cluster (first steps chosen on PET-OMat-S v1.0.0, corrected to them), in the DFT code (83 atoms): 320 s on 8 vCPUs (Intel Xeon).", "r²SCAN+rVV10 points that relax a cluster (first steps chosen on PET-MAD-S v1.6.0, corrected to them), in the DFT code, 2 runs (83 atoms): 106 to 133 s each on 8 vCPUs (AMD EPYC, Intel Xeon).", "r²SCAN+rVV10 points that relax a cluster, with the search for lower states (first steps chosen on PET-MAD-S v1.6.0, corrected to them), in the DFT code (83 atoms): 1,969 s on 16 vCPUs (Intel Xeon).", "r²SCAN+rVV10 points that relax a cluster, with the search for lower states, in the DFT code (83 atoms): 2,795 s on 16 vCPUs (Intel Xeon).", "RPBE points that relax a cluster, with the search for lower states (first steps chosen on PET-MAD-S v1.6.0, corrected to them), in the DFT code (83 atoms): 376 s on 16 vCPUs (AMD EPYC).", "PBEsol points that relax a cluster, with the search for lower states (first steps chosen on PET-MAD-S v1.6.0, corrected to them), in the DFT code (83 atoms): 318 s on 16 vCPUs (AMD EPYC).", "r²SCAN+rVV10 single points of a cluster lifted off its slab, with the search for lower states, in the DFT code (3 atoms): 286 s on 8 vCPUs (AMD EPYC)."]}